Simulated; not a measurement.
{"formula": "Fr2NiVS4", "space_group": "Fddd", "property": "altermagnetism and spin splitting", "method": {"name": "r²SCAN+rVV10", "program": "dft", "known_error": "Its classing of a given order agreed with a second analysis for all 137 antiferromagnets in our tests, so it is as sure as the calculated order and structure."}, "notes": ["These values belong to the calculated collinear order, which may well not be the real one, and another order would have others.", "The values leave out spin–orbit coupling.", "The remaining notes are on the crystal's structure and ground state.", "Nearly all the compounds of Fr from which the hull is built are copies of like elements' compounds, so a missing competing phase is likelier than usual.", "r²SCAN's large moments can open a gap in a chalcogenide or pnictide of Fe, Co or Ni that is really a metal, as FeSe is, though a real gap may also be over twice as wide.", "r²SCAN+rVV10 can choose the wrong magnetic order, or give one to a crystal that really has none."], "structure": {"origin_choice": 2, "cell": {"a": 5.413, "b": 14.255, "c": 24.309}, "sites": [["Fr", "16g", 0.125, 0.125, 0.3003], ["Ni", "8a", 0.125, 0.125, 0.125], ["V", "8b", 0.125, 0.125, 0.625], ["S", "32h", 0.1159, 0.2858, 0.8262]], "relaxed_in": "r²SCAN+rVV10", "starting_structure": "a guess, made by putting other elements into another crystal's structure, with its cell estimated from like compounds, by learned potentials and a fit to DFT's volumes"}, "values": {"is_altermagnet": false, "largest_spin_moment_within_a_sphere_μB": 0.77}, "ground_state": {"method": "r²SCAN+rVV10", "program": "dft", "energy_above_hull_meV_per_atom": 0, "magnetic_order": "antiferromagnetic"}, "notes_on_the_results": {"notes": ["In the calculated order, spins are opposed in all of the Ni–Ni pairs at 5.41 Å and in 1/4 at 7.17 Å. The real crystal's pattern can be another.", "It isn't an altermagnet, since a translation takes one spin's atoms to the other's, which makes the two spins' bands the same at every k-point. None of the orders that were searched is one."]}}